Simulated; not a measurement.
{"reaction": "MoI4 + TiCl4 → MoClI3 + TiCl3I", "what": "Exchange of ligands in the gas: I on Mo changes places with Cl on the Ti of TiCl4.", "about": "One reaction of two uncharged molecules in the gas. The first is a precursor for atomic layer or chemical vapour deposition, a fragment of one or the product of its earlier exchanges, and the other a co-reactant, etchant, by-product or radical that it may meet. Such reactions run where doses overlap, and are only analogues of those on a surface. The reaction was listed by rule, so the same pair may react faster in another way, and its molecules may never have been made. Each is taken as a monomer, though some, such as BH3 and many of Al's, dimerise. Formulas show which atoms are joined, and no multiple bonds.", "method": {"program": "PySCF 2.15.1, in Gaussian basis sets with density fitting. Elements beyond Kr have scalar-relativistic core potentials, and lighter ones no relativity.", "search": "The learned potential OrbMol-v2 searched each molecule's shapes, conformers and spins. It sought the path from random guesses with the bonds half made, and by drawing the free molecules together, and followed each saddle down on both sides. Isomers of one complex are taken to interconvert freely.", "structures": "The lowest few forms of each molecule and the lowest path's saddles were relaxed in ωB97X-D3(BJ), in def2-TZVP with def2-SVP on C and H. So were that path's intermediates, and the reactants' complex and the deepest one where the potential binds them by over 34 kJ/mol, in one whole spin. That functional also gave the harmonic vibrations (by finite differences), the dipoles, the Mayer bond orders and the Hirshfeld charges, whose free atoms are spherical, spin-restricted Hartree–Fock ones.", "energies": "Single points on those structures in def2-TZVPD, with no counterpoise correction. ωB97M-V is the main method, and each molecule has the spin that is lowest in it. Open shells are unrestricted, and so is a singlet saddle, pair's complex or molecule with a partly filled d shell, where ωB97X-D3(BJ) finds that lower. Those states were tested for stability only in that functional, from which the others start. The d⁰ molecules of Cr, Ru and Os were tested too, unless a doubt says otherwise, but are taken as open shells only where all four functionals prefer that by 8 kJ/mol or more, since exact exchange favours it. Other singlet molecules are restricted and untested. r²SCAN has no exact exchange, and usually puts barriers too low. Spin–orbit coupling is left out, but for the levels of free O, OH and halogen atoms, which are from separate first-order PBE0 runs in our DFT code.", "CCSD(T)": "On restricted Hartree–Fock orbitals with a frozen core, in def2-TZVPP, plus MP2's change on going to def2-QZVPP. It isn't extrapolated to a complete basis. Transition metals' outer s and p shells, and the d shells of Ga to Br and In to I, are correlated in these valence bases with no counterpoise correction, which overbinds their saddles and complexes (by up to 26 kJ/mol, or 39%, in a few tests in MP2).", "thermal_terms": "Ideal gases at 1 bar, of rigid rotors with unscaled harmonic vibrations, each in one conformer. The entropy of modes under about 100 cm⁻¹ is damped by Grimme's formula. All the methods share these terms.", "rates": "Transition-state theory from the free reactants over each saddle, with Eckart's tunnelling. That is in series with their meeting, as hard spheres 5 Å across, and with the products' parting, by detailed balance with such a meeting (or for a single product, with its falling apart at kT/h). They're forward rates, in the limit of high pressure, with any complex in a steady state. An error of 10 kJ/mol changes one eightfold at 300 °C. The shared entropies' error can be tenfold too, and isn't in the spread."}, "known_errors": ["Against measurements on small molecules, ωB97M-V missed three of our five marks. Its reaction enthalpies are off by 7 kJ/mol on average (8%) in 27 cases with no transition metal, which passed, and by 20 (24%) in 14 with one, which missed. Its 16 rates of abstraction are off threefold on average, which passed. Its 12 other rates are off twentyfold, and their changes between like cases by 106%, which missed. The worst are its only two of transition metals: Ti(NMe2)4 with NH3 is ten million times too slow, for no known reason, and Fe(CO)4 with H2, which changes spin, 20,000 times too fast. Its 20 activation energies are off by 7 kJ/mol (42%), which missed. In that order CCSD(T), which lacks that Ti case, is off by 6%, 16%, elevenfold, eightfold and 21%. Four more cases have no calculated rate. Nearly all the rates are of silanes and germanes, and none is of Mo, W, Ru, Rh or Ir, nor of an exchange between centres, a silylation, an addition to an oxo or a transfer of O.", "In 47 random cases with a rate, most of them small, a separate search from other random starts gave one over ten times higher in 1 (2%), by 300,000 times, and over ten times lower in 2.", "DFT refines only the potential's lowest saddle for a stage, unless that fails. "], "molecules": {"MoI4": {"spin": "triplet", "other_spins_over_it_kJ_mol": {"singlet, as one determinant that mixes spins (⟨S²⟩ is 1.01 in ωB97M-V), so the pure spin's gap can be twice this": {"ωB97M-V": 33.4, "PW6B95-D3(BJ)": 30.6, "PBE0-D3(BJ)": 33.5, "r²SCAN-D4": 39.8}}, "reacting_bonds": ["Mo–I 2.53 Å, order 1.28"], "charges_e": ["Mo +0.34"], "dipole_D": 0.0, "symmetry_number": 12}, "TiCl4": {"spin": "singlet", "reacting_bonds": ["Ti–Cl 2.16 Å, order 1.20"], "dipole_D": 0.0, "symmetry_number": 12}, "MoClI3": {"spin": "triplet", "other_spins_over_it_kJ_mol": {"singlet, as one determinant that mixes spins (⟨S²⟩ is 1.01 in ωB97M-V), so the pure spin's gap can be twice this": {"ωB97M-V": 33.5, "PW6B95-D3(BJ)": 30.8, "PBE0-D3(BJ)": 33.7, "r²SCAN-D4": 40.0}}, "reacting_bonds": ["Mo–Cl 2.22 Å, order 1.13"], "charges_e": ["Mo +0.41"], "dipole_D": 0.52, "symmetry_number": 3}, "TiCl3I": {"spin": "singlet", "reacting_bonds": ["Ti–I 2.50 Å, order 1.30"], "dipole_D": 0.55, "symmetry_number": 3}}, "reaction_enthalpy_at_298_K_kJ_mol": {"ωB97M-V": 18.0, "PW6B95-D3(BJ)": 19.4, "PBE0-D3(BJ)": 18.6, "r²SCAN-D4": 16.9, "CCSD(T)": 21.1, "range": "4.2 kJ/mol, 22% of their mean size", "signs": "agree"}, "of_which_zero_point_kJ_mol": -0.1, "reaction_entropy_at_298_K_J_mol_K": 27.1, "ωB97M-V_reaction_free_energy_at_1_bar_kJ_mol": {"100 °C": 8.0, "200 °C": 5.4, "300 °C": 2.7, "400 °C": 0.1}, "paths": [{"whole_spin": "triplet", "tries": 192, "path": "The lowest found. A lower one may exist.", "stages": [{"no_saddle_in_DFT": "The potential has one between the reactants' complex and an intermediate with both the old and the new bonds. DFT converged one from it, but its descents didn't reach those minima.", "electronic_energy_of_the_potentials_saddle_over_the_free_reactants_kJ_mol": {"ωB97M-V": -7.1, "PW6B95-D3(BJ)": -17.5, "PBE0-D3(BJ)": -13.4, "r²SCAN-D4": -1.6, "range": "15.9 kJ/mol, 161% of their mean size", "signs": "too near zero to tell"}}, {"saddle_between": "an intermediate with both the old and the new bonds and the products' complex, by descents in DFT", "imaginary_mode_cm-1": "25i", "enthalpy_over_the_free_reactants_at_298_K_kJ_mol": {"ωB97M-V": 15.4, "PW6B95-D3(BJ)": 0.6, "PBE0-D3(BJ)": 7.8, "r²SCAN-D4": 30.8, "range": "30.2 kJ/mol, 221% of their mean size", "signs": "too near zero to tell"}, "of_which_zero_point_kJ_mol": 2.6, "entropy_at_298_K_J_mol_K": -177.0, "parting": ["Mo–I 2.79 Å, order 0.61", "Ti–Cl 2.57 Å, order 0.47"], "forming": ["Mo–Cl 2.33 Å, order 0.77", "Ti–I 2.67 Å, order 0.85"], "charge_on_the_first_reactants_atoms_e": 0.09, "spin_on_them": 1.94, "structure_Å": "Mo 0.00 0.00 0.00; I -1.99 -0.97 -1.24; I -0.93 -1.19 2.35; I 0.92 1.40 -1.96; I 1.97 -1.62 0.13; Ti -2.54 0.94 2.27; Cl -4.20 -0.33 2.86; Cl -0.37 1.90 1.30; Cl -2.28 2.17 4.01; Cl -3.52 2.06 0.69"}], "lowest_complexes_found": [{"what": "an intermediate with both the old and the new bonds", "enthalpy_over_the_free_reactants_at_298_K_kJ_mol": {"ωB97M-V": 9.0, "PW6B95-D3(BJ)": -2.2, "PBE0-D3(BJ)": 2.3, "r²SCAN-D4": 23.1, "range": "25.3 kJ/mol, 277% of their mean size", "signs": "differ"}, "entropy_at_298_K_J_mol_K": -156.5, "parting": ["Mo–I 2.80 Å, order 0.58", "Ti–Cl 2.57 Å, order 0.47"], "forming": ["Mo–Cl 2.33 Å, order 0.76", "Ti–I 2.65 Å, order 0.89"], "charge_on_the_first_reactants_atoms_e": 0.08, "spin_on_them": 1.95}, {"what": "the reactants' complex", "enthalpy_over_the_free_reactants_at_298_K_kJ_mol": {"ωB97M-V": -13.9, "PW6B95-D3(BJ)": -21.8, "PBE0-D3(BJ)": -17.2, "r²SCAN-D4": -7.4, "range": "14.4 kJ/mol, 96% of their mean size", "signs": "agree"}, "entropy_at_298_K_J_mol_K": -135.3, "parting": ["Mo–I 2.53 Å, order 1.24", "Ti–Cl 2.16 Å, order 1.15"], "forming": ["Mo–Cl 3.95 Å, order 0.03", "Ti–I 4.01 Å, order 0.04"], "charge_on_the_first_reactants_atoms_e": 0.03, "spin_on_them": 1.99}]}], "rates": {"°C": [100, 200, 300, 400], "log10_rate_constant_cm3_per_molecule_and_s": {"ωB97M-V": [-17.9, -17.3, -16.9, -16.6], "PW6B95-D3(BJ)": [-15.8, -15.7, -15.5, -15.4], "PBE0-D3(BJ)": [-16.8, -16.5, -16.2, -16.0], "r²SCAN-D4": [-20.0, -19.0, -18.3, -17.8], "range": [4.2, 3.3, 2.8, 2.4]}, "ωB97M-V_log10_chance_per_collision": [-8.2, -7.6, -7.2, -7.0], "ωB97M-V_limited_at_300_°C_by": "a saddle", "ωB97M-V_tunnelling_factor_at_the_highest_saddle": [1.0, 1.0, 1.0, 1.0]}, "doubts": ["Some of these results are doubtful; see the notes after them."], "notes_on_the_results": {"doubts": ["DFT didn't confirm the potential's lowest saddle for a stage of the triplet path, so the one given is from its next, which was up to 39 kJ/mol higher.", "A stage of the triplet path has no saddle in DFT, and its rate takes that stage to be no bottleneck."]}, "run_times": ["search over shapes, conformers and spins, with the learned potential OrbMol-v2, 4 runs (5 atoms): 13 to 23 s each on 4 vCPUs (AMD EPYC, Intel Xeon).", "ωB97X-D3(BJ) relaxations and vibrations, and single points in four functionals, in PySCF, 2 runs (5 atoms): 3,491 to 7,653 s each on 16 vCPUs (AMD EPYC).", "ωB97X-D3(BJ) relaxations and vibrations, and single points in four functionals, in PySCF, 2 runs (5 atoms): 186 to 190 s each on 8 vCPUs (AMD EPYC).", "search for a reaction's path, with the learned potential OrbMol-v2, 2 runs (10 atoms): 195 to 206 s each on 16 vCPUs (AMD EPYC, Intel Xeon).", "ωB97X-D3(BJ) saddle search and vibrations, and single points in four functionals, in PySCF, 2 runs (10 atoms): 35,637 to 56,381 s each on 32 vCPUs (AMD EPYC).", "ωB97X-D3(BJ) relaxation of a complex, its vibrations, and single points in four functionals, in PySCF, 2 runs (10 atoms): 5,107 to 8,044 s each on 32 vCPUs (AMD EPYC).", "CCSD(T) in a triple-zeta basis, and MP2 in that and a quadruple-zeta one, in PySCF (5 atoms): 5,067 s on 32 vCPUs (AMD EPYC).", "CCSD(T) in a triple-zeta basis, and MP2 in that and a quadruple-zeta one, in PySCF, 2 runs (5 atoms): 423 to 821 s each on 8 vCPUs (AMD EPYC).", "CCSD(T) in a triple-zeta basis, and MP2 in that and a quadruple-zeta one, in PySCF (5 atoms): 7,544 s on 16 vCPUs (AMD EPYC)."]}